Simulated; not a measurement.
{"film": "amorphous Ga–Zn oxide (Ga:Zn = 1:5)", "defect": "one H in an oxygen vacancy", "series": "Single H atoms in oxygen vacancies in amorphous Ga–Zn oxide (Ga:Zn = 1:5), from site to site", "method": "Plane-wave PAW DFT in our DFT code, at the one k-point (¼, ¼, ¼) and at the film's own fixed lattice. r²SCAN found the structures, with the middle of a smooth cutoff at 330 eV in the searches and then at 540 eV. HSE06, DD-PBE0 and HISS are single points at those structures, at 510 eV. DD-PBE0 has 1/ε∞ = 0.288 of exact exchange, by the film's calculated ε∞, and HISS is a double range-separated hybrid. An even number of electrons was relaxed without spin, and then tested for a lower magnetic state in r²SCAN, but in the hybrids only at saddles with a narrow gap. \"HSE06, relaxed\" is no single point, but has each structure converged again in HSE06. At each charge DFT relaxed starting structures about the site, and for a full shell that stayed there a learned potential proposed more. The lowest form at the site was taken, which needn't be the lowest in the cell. Where hops were searched, it then settled, step by step, into any lower minimum that it reaches with its electrons kept, either over less than 0.2 eV or, if that minimum is no hop away, by a way no higher than its lowest hop. Values are for the settled form unless they say otherwise. Only forms with the H on metal were searched, and a hydroxyl beside trapped electrons may lie lower. Further electrons count as the defect's if a metal within 4.2 Å of the H has a good share of them, so their trap may be a new bond beside it. Some starts at −1 moved metals or an O by 1 to 3 Å to make room for one, and how fast such a form arises is unknown. The learned potential followed up only the first round of those starts, and only where that gave a new or lower form. A hop moves an O or H by over 1.5 Å to another site, or changes what an H is bonded to. It keeps any trapped electrons at every minimum and saddle on its way, and in r²SCAN has a barrier back of at least 0.15 eV. Its barrier is r²SCAN's highest saddle over the start, with no zero-point energy or correction for images. Where it has several, those within 0.1 eV of that one were tested too, and some lower ones, as where its prefactor is large. Its rate adds the waiting time over any of them that lengthens the wait by a quarter or more in some method. An untested one may still be the slowest. A rate is along that one way, and counts no time in any minimum but the start. A hop's end may fall further. A single hop may be undone, so these aren't the activation energies of diffusion. Climbing-image nudged elastic bands (NEBs) ran towards the likeliest neighbouring minima. A saddle was sought at each hump, and any that converged was relaxed down both sides, until saddles, or NEBs with no hump, joined the two ends, or a few rounds had run. The lowest hops found are given, with each sort of end in turn. Rates are from harmonic transition-state theory with quantum modes and no thermal expansion, times Skodje and Truhlar's tunnelling factor for a parabolic barrier. A prefactor is one saddle's rate divided by exp(−barrier/kT), so it includes the zero-point energy, which the barrier leaves out. Every method's rate has r²SCAN's prefactor, in which any other mode within 15 cm⁻¹ of zero counts as 15. The modes are the whole cell's, at the lower cutoff. Structures and charges are r²SCAN's. In, Ga and Zn count as bonded to O within 2.65, 2.35 and 2.5 Å, and to H within 2.45, 2.2 and 2.25. A bond to O is broken or made if it passes that by 0.15 Å on both sides. Coordinates are in Å from the O, the vacant site, the H or the middle of two H.", "film's_making": "The film is modelled by 7 cubic, periodic and stoichiometric cells of 150 atoms, with no surface and no hydrogen of their own. A learned potential cooled each from a melt, at 30 K/ps from 1,900 to 700 K, at no pressure. Most compositions were cooled more slowly, but those like this one then tend to crystallise. 1 more of this film's cells was dropped for beginning to crystallise. r²SCAN relaxed the cells to zero pressure, though a cube keeps a shear stress of about 1 GPa, and aged them: it put a vacancy (neutral, and +2) or a proton at each O, or a hydride beside each metal atom, relaxed, undid that and relaxed again, and kept any form that was over 0.04 eV lower with no O–O or metal–metal bond. A wider search can still find lower ones. A sputtered or ALD film isn't made so, and its structure may differ.", "known_errors": "At 34 sites r²SCAN's search was repeated with twice the effort and another seed. Of their 50 lowest barriers, 37 stayed within 0.05 eV. The rest moved by a median of 24%, and three several-fold, mostly as the defect began in another form. At the full cutoff and with opposite finite differences, 12 hops' r²SCAN prefactors moved by 0.08 of a decade (root mean square; 20%), but the harmonic approximation itself wasn't tested. Converged again in cells eight times as large, in r²SCAN at the lower cutoff, 61 barriers moved by 0.10 eV (root mean square; 12% of their mean), and most where the defect rearranges the film widely. Nine more had saddles whose filled level lay over r²SCAN's conduction edge or within 0.3 eV of it, and at least four of those ionised. Even with their electrons kept at the defect, the nine fell by 25% on average (17% in HSE06 at those structures), and two by over 75%. At the same structures, 31 r²SCAN barriers differed in VASP by 0.05 eV (root mean square; 6%). Against the RPA at the same structures, 36 barriers of defects with H were on average 12% lower in r²SCAN, and 7 to 8% in HSE06 and DD-PBE0, while HISS's scattered by 12%. For 24 of bare vacancies, the root mean square difference was 5% in HSE06 and DD-PBE0, 10% in r²SCAN and 14% in HISS.", "lab_check": "We found no measured barrier or rate that is known to be this defect's, so these values are unchecked. Models of films' anneals and transistors' drift that were built on like calculations have missed their tests against measurements.", "cell": {"atoms": "Ga12 Zn60 O78", "side_Å": 12.24, "film's_density_g/cm³": 5.27}, "site": "cell 6, site 100 (GaZn3), an O that was chosen at random, apart from its cell's others", "charges": [{"charge": "+1", "start": {"vacant_O_site_in_the_perfect_film": {"its_metals_(and_how_many_O_each_has)": "Ga at 1.82 Å (4 O), Zn at 1.94 Å (4 O), Zn at 2.07 Å (5 O), Zn at 2.11 Å (4 O)", "Bader_charge_e": -1.3, "electron's_potential_energy_over_the_mean_at_O_eV": -0.0}, "hydrogen_is": "H on metal", "hydrogen": [{"nearest_O_Å": 2.562, "its_metals": "Ga at 1.64 Å (3 O), Zn at 1.72 Å (3 O)", "Bader_charge_e": -0.45}]}, "search": "36 relaxations at neighbouring places, 30 NEBs and 38 saddles", "hops": [{"hop": "from H on metal to a hydroxyl", "saddles_on_the_way": 1, "H_moves_Å": [2.44], "film's_change": {"furthest_move": "O by 0.95 Å", "move_over_0.5_Å": "2 O and 3 Zn", "bonds_broken": "1 Ga–O and 5 Zn–O", "bonds_made": "1 Zn–O"}, "saddle": {"its_unstable_mode_moves_most": "H", "hydrogen": [{"nearest_O_Å": 1.387, "next_O_Å": 2.63, "between_those_O_Å": 2.88, "nearest_O's_metals": "Zn at 1.91 Å (4 O), Zn at 2.01 Å (4 O), Zn at 2.13 Å (4 O)", "its_metals": "Zn at 1.90 Å (3 O), Ga at 1.96 Å (3 O), Zn at 2.23 Å (4 O)", "Bader_charge_e": 0.02}], "atoms_within_3.5_Å_of_the_moving_H_xyz": "H 0.00 0.00 0.00; O 1.26 -0.47 -0.35; Zn -0.60 1.21 1.33; Ga -1.92 -0.37 -0.19; Zn 0.91 -1.78 0.99; Zn 0.32 -1.12 -2.00; O 1.21 1.23 1.98; Zn 2.66 0.59 0.84; O -1.72 -1.66 -1.58; O -0.54 -3.00 1.17; O -1.06 3.04 0.67; O -3.08 0.95 -0.74; O -3.06 -1.14 1.09; O -0.60 2.34 -2.47", "imaginary_wavenumber_cm⁻¹": 1255}, "end": {"hydrogen_is": "a hydroxyl", "hydrogen": [{"nearest_O_Å": 0.966, "next_O_Å": 2.96, "between_those_O_Å": 2.99, "nearest_O's_metals": "Zn at 1.98 Å (4 O), Zn at 2.03 Å (4 O), Zn at 2.11 Å (5 O)", "Bader_charge_e": 0.56}], "trapped_electrons": {"of_the_highest_filled_level": "Ga with 3 O has 17% (and gains 0.70 e), Zn with 3 O has 14% (and gains 0.41 e), Zn with 4 O has 6% (and gains 0.10 e)", "closest_of_those_metals": "Ga–Zn at 2.46 Å, against 3.08 in the perfect film"}}, "end_over_the_start_eV": {"r²SCAN": 0.04, "HSE06": 0.01, "DD-PBE0": 0.04, "HISS": 0.12, "HSE06, relaxed": 0.0}, "barrier_eV": {"r²SCAN": 1.12, "HSE06": 1.16, "DD-PBE0": 1.22, "HISS": 1.4, "HSE06, relaxed": 1.16}, "barrier's_range_across_methods": {"eV": 0.28, "percent_of_their_mean": 23}, "zero-point_change_eV": -0.11, "rates": {"100 °C": {"prefactor_THz": 3200.0, "log10_of_the_rate_per_second": {"r²SCAN": 0.4, "HSE06": -0.1, "DD-PBE0": -0.9, "HISS": -3.4, "HSE06, relaxed": -0.1}, "range_in_decades": 3.8, "H's_rate_over_D's": 4.2}, "250 °C": {"prefactor_THz": 860.0, "log10_of_the_rate_per_second": {"r²SCAN": 4.2, "HSE06": 3.8, "DD-PBE0": 3.2, "HISS": 1.4, "HSE06, relaxed": 3.8}, "range_in_decades": 2.7, "H's_rate_over_D's": 2.3}, "400 °C": {"prefactor_THz": 520.0, "log10_of_the_rate_per_second": {"r²SCAN": 6.3, "HSE06": 6.0, "DD-PBE0": 5.6, "HISS": 4.2, "HSE06, relaxed": 6.1}, "range_in_decades": 2.1, "H's_rate_over_D's": 1.9}}}, {"hop": "H moves among the metals", "saddles_on_the_way": 2, "H_moves_Å": [1.74], "film's_change": {"furthest_move": "O by 2.36 Å", "move_over_0.5_Å": "5 O, 4 Zn and 2 Ga", "bonds_broken": "1 Ga–O and 7 Zn–O", "bonds_made": "1 Ga–O and 5 Zn–O"}, "saddle": {"its_unstable_mode_moves_most": "O", "hydrogen": [{"nearest_O_Å": 2.429, "its_metals": "Zn at 1.71 Å (4 O), Zn at 1.81 Å (4 O), Ga at 2.03 Å (3 O)", "Bader_charge_e": -0.47}], "moving_O's_metals": "Ga at 1.81 Å (3 O), Zn at 2.11 Å (4 O), Zn at 2.13 Å (4 O), Zn at 2.37 Å (5 O)", "atoms_within_3.5_Å_of_the_moving_O_xyz": "O 0.00 0.00 0.00; Ga -0.87 -1.47 0.58; Zn 0.41 0.54 1.99; Zn 1.47 -1.12 -1.06; Zn -0.66 2.23 -0.43; H 0.30 -1.15 2.21; O 0.01 2.43 1.45; O -1.24 -2.45 -0.89; O 0.38 2.03 -2.06; O 2.75 -1.23 0.41; O 0.71 -0.96 -2.81; Zn 1.75 -2.14 1.80; O -2.21 -1.68 1.81; Zn -1.02 -1.72 -2.67; Ga 0.53 0.79 -3.34", "imaginary_wavenumber_cm⁻¹": 76}, "end": {"hydrogen_is": "H on metal", "hydrogen": [{"nearest_O_Å": 2.443, "its_metals": "Zn at 1.72 Å (4 O), Zn at 1.73 Å (4 O)", "Bader_charge_e": -0.46}]}, "end_over_the_start_eV": {"r²SCAN": 1.0, "HSE06": 1.02, "DD-PBE0": 1.04, "HISS": 1.14, "HSE06, relaxed": 1.02}, "barrier_eV": {"r²SCAN": 1.27, "HSE06": 1.32, "DD-PBE0": 1.35, "HISS": 1.47, "HSE06, relaxed": 1.31}, "barrier's_range_across_methods": {"eV": 0.21, "percent_of_their_mean": 15}, "zero-point_change_eV": -0.04, "rates": {"100 °C": {"prefactor_THz": 130.0, "log10_of_the_rate_per_second": {"r²SCAN": -3.0, "HSE06": -3.7, "DD-PBE0": -4.2, "HISS": -5.8, "HSE06, relaxed": -3.6}, "range_in_decades": 2.8, "H's_rate_over_D's": 1.1}, "250 °C": {"prefactor_THz": 110.0, "log10_of_the_rate_per_second": {"r²SCAN": 1.8, "HSE06": 1.4, "DD-PBE0": 1.0, "HISS": -0.1, "HSE06, relaxed": 1.4}, "range_in_decades": 2.0, "H's_rate_over_D's": 1.1}, "400 °C": {"prefactor_THz": 100.0, "log10_of_the_rate_per_second": {"r²SCAN": 4.5, "HSE06": 4.2, "DD-PBE0": 3.9, "HISS": 3.0, "HSE06, relaxed": 4.2}, "range_in_decades": 1.5, "H's_rate_over_D's": 1.0}}}, {"hop": "from H on metal to a hydroxyl", "saddles_on_the_way": 2, "H_moves_Å": [2.54], "film's_change": {"furthest_move": "O by 1.11 Å", "move_over_0.5_Å": "1 O and 1 Zn", "bonds_broken": "1 Ga–O and 1 Zn–O", "bonds_made": "1 Zn–O"}, "saddle": {"its_unstable_mode_moves_most": "H", "hydrogen": [{"nearest_O_Å": 1.468, "its_metals": "Ga at 2.01 Å (3 O), Zn at 2.03 Å (3 O)", "Bader_charge_e": 0.04}], "atoms_within_3.5_Å_of_the_moving_H_xyz": "H 0.00 0.00 0.00; O 0.17 0.99 -1.07; Ga -1.37 -1.34 0.59; Zn 0.04 0.23 2.01; Zn -1.48 1.89 -0.17; Zn 0.91 -2.18 -1.06; O -2.63 -0.07 0.14; O -0.48 2.11 1.59; Ga 0.12 0.36 -2.84; O 2.21 -1.81 0.46; O -1.12 -2.72 -0.68; O 0.23 -1.48 -2.80; Zn 1.56 2.44 -1.50; O 1.75 0.01 2.81", "imaginary_wavenumber_cm⁻¹": 1323}, "end": {"hydrogen_is": "a hydroxyl", "hydrogen": [{"nearest_O_Å": 0.971, "next_O_Å": 2.8, "between_those_O_Å": 3.01, "nearest_O's_metals": "Ga at 1.92 Å (4 O), Zn at 2.09 Å (4 O), Zn at 2.23 Å (5 O)", "Bader_charge_e": 0.57}], "trapped_electrons": {"of_the_highest_filled_level": "Ga with 3 O has 19% (and gains 0.72 e), Zn with 3 O has 16% (and gains 0.41 e)", "closest_of_those_metals": "Ga–Zn at 2.42 Å, against 3.08 in the perfect film"}}, "end_over_the_start_eV": {"r²SCAN": 0.16, "HSE06": 0.16, "DD-PBE0": 0.22, "HISS": 0.4, "HSE06, relaxed": 0.16}, "barrier_eV": {"r²SCAN": 1.32, "HSE06": 1.43, "DD-PBE0": 1.51, "HISS": 1.75, "HSE06, relaxed": 1.42}, "barrier's_range_across_methods": {"eV": 0.43, "percent_of_their_mean": 29}, "zero-point_change_eV": -0.12, "rates": {"100 °C": {"prefactor_THz": 720.0, "log10_of_the_rate_per_second": {"r²SCAN": -2.9, "HSE06": -4.4, "DD-PBE0": -5.5, "HISS": -8.8, "HSE06, relaxed": -4.4}, "range_in_decades": 5.9, "H's_rate_over_D's": 5.2}, "250 °C": {"prefactor_THz": 150.0, "log10_of_the_rate_per_second": {"r²SCAN": 1.5, "HSE06": 0.4, "DD-PBE0": -0.4, "HISS": -2.7, "HSE06, relaxed": 0.5}, "range_in_decades": 4.2, "H's_rate_over_D's": 2.5}, "400 °C": {"prefactor_THz": 83.0, "log10_of_the_rate_per_second": {"r²SCAN": 4.1, "HSE06": 3.2, "DD-PBE0": 2.6, "HISS": 0.8, "HSE06, relaxed": 3.3}, "range_in_decades": 3.3, "H's_rate_over_D's": 2.0}}}]}], "note_on_the_runs": "A run of rough relaxations has up to four, with the time of all and the steps of the longest.", "run_times": ["rough r²SCAN relaxations of a search, in our DFT code, 9 runs (150 atoms): 407 to 1,981 s each on 4 vCPUs (AMD EPYC, Intel Xeon).", "rough r²SCAN bands, with their saddles and descents, in our DFT code, 23 runs (150 atoms): 178 to 2,218 s each on 8 vCPUs (AMD EPYC, Intel Xeon).", "rough r²SCAN bands, with their saddles and descents, in our DFT code, 7 runs (150 atoms): 196 to 1,915 s each on 4 vCPUs (AMD EPYC, Intel Xeon).", "r²SCAN saddle search and single point, in our DFT code, 3 runs (150 atoms): 198 to 342 s each on 8 vCPUs (Intel Xeon).", "single points in HSE06, DD-PBE0, HISS, with the search for lower states, in our DFT code, 6 runs (150 atoms): 37 to 63 s each on one H100.", "HSE06 saddle search and single point, in our DFT code, 3 runs (150 atoms): 25 to 30 s each on one H100.", "r²SCAN relaxation and single point, in our DFT code, 3 runs (150 atoms): 210 to 272 s each on 8 vCPUs (Intel Xeon).", "HSE06 relaxation and single point, in our DFT code, 3 runs (150 atoms): 20 to 31 s each on one H100.", "the whole cell's rough r²SCAN force constants, by finite differences, in our DFT code, 4 runs (150 atoms): 144 to 190 s each on one H100."]}